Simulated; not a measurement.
{"series": "Adsorbed atoms at the step along [1-11] on NiAl(110)", "what_changes": "the guest", "about": "These values are gathered from the members' own records, and the series may have further members that aren't given here. A pair of members is compared in the methods that have both. The methods disagree on it if two put it in opposite orders, each by more than any stated margin, and it's otherwise too close to tell if one is within that margin. Signs are counted likewise. A percentage is null where the mean size is within the margin. Agreement between methods doesn't show that they're right.", "quantities": [{"quantity": "the binding to the step, in eV", "methods_and_checks": ["Single points in VASP on PBEsol's structures, each stretched to the method's own bulk lattice, at 0 K and with no reconstruction. The method missed our check of whether guests gather at steps: r²SCAN+rVV10 matched 27 of 29 observations on our usual k-mesh, but so does always guessing steps. The cell's size is the largest numerical error that we found. In PBEsol tests of guests on Cu, Mo and Ru, terraces about 1.5 times as wide moved the binding by 0.01 to 0.12 eV, which is 5 to 40% of those over 0.1 eV."], "members": [{"member": "C", "r²SCAN+rVV10": -0.14, "PBEsol": -0.12, "RPBE": -0.09}, {"member": "Cl", "r²SCAN+rVV10": 0.68, "PBEsol": 0.63, "RPBE": 0.73}, {"member": "F", "r²SCAN+rVV10": 0.66, "PBEsol": 0.57, "RPBE": 0.56}, {"member": "H", "r²SCAN+rVV10": 0.09, "PBEsol": 0.05, "RPBE": 0.13}, {"member": "N", "r²SCAN+rVV10": 0.21, "PBEsol": 0.15, "RPBE": 0.27}, {"member": "O", "r²SCAN+rVV10": 0.29, "PBEsol": 0.29, "RPBE": 0.27}], "agreement": {"margin": 0.05, "all methods": {"on_each_member's_sign": {"agree": 5, "disagree": 0, "too_close_to_tell": 1}, "on_each_pair's_order": {"agree": 13, "disagree": 0, "too_close_to_tell": 2}}, "PBEsol against r²SCAN+rVV10": {"on_each_member's_sign": {"agree": 5, "disagree": 0, "too_close_to_tell": 1}, "on_each_pair's_order": {"agree": 14, "disagree": 0, "too_close_to_tell": 1}, "mean_difference": -0.0367, "mean_absolute_difference_as_percent_of_the_mean_size": 12.6, "mean_absolute_difference_in_changes_between_members_as_percent_of_their_mean_size": 12.6}, "RPBE against r²SCAN+rVV10": {"on_each_member's_sign": {"agree": 6, "disagree": 0}, "on_each_pair's_order": {"agree": 13, "disagree": 0, "too_close_to_tell": 2}, "mean_difference": 0.0133, "mean_absolute_difference_as_percent_of_the_mean_size": 15.5, "mean_absolute_difference_in_changes_between_members_as_percent_of_their_mean_size": 17.3}}}]}